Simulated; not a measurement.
{"formula": "K3CmSi2O7", "space_group": "P6_3/mmc", "property": "effective masses", "method": {"name": "r²SCAN without spin–orbit coupling or phonons, as the bare bands' conductivity masses, averaged over each edge's carriers at 300 K", "program": "The DFT code and BoltzTraP2 26.3.1"}, "notes": ["A carrier's mass is the harmonic mean over directions.", "The distance to the next band is the least at one k-point, among the states within 0.1 eV of the edge.", "A density-of-states mass is that of one band with both spins which would hold as many carriers.", "The moments are held in their order, which a real crystal may have lost at 300 K. Another order, even of nearly the same energy, can halve or double a heavy mass.", "In reality an actinide's 5f bands are much changed by spin–orbit coupling and by correlation, which are left out, so the figures for any edge that is made of them are only a rough guide.", "The remaining notes are on the crystal's structure and ground state.", "Nearly all the compounds of Cm from which the hull is built are copies of like elements' compounds, so a missing competing phase is likelier than usual.", "The gap in r²SCAN is typically 20 to 30% too narrow, by our tests.", "With spin–orbit coupling a gap in r²SCAN is usually too narrow, so it needn't be nearer the real one than the gap without.", "r²SCAN can choose the wrong magnetic order, or give one to a crystal that really has none."], "caution": "Some of these results are doubtful; see the notes after them.", "structure": {"cell": {"a": 5.867, "c": 14.349}, "sites": [["K", "2b", 0, 0, 0.25], ["K", "4f", "1/3", "2/3", 0.5863], ["Cm", "2a", 0, 0, 0], ["Si", "4f", "1/3", "2/3", 0.1353], ["O", "2c", "1/3", "2/3", 0.25], ["O", "12k", 0.1819, 0.3638, 0.0993]], "relaxed_in": "r²SCAN", "starting_structure": "a guess, made by putting other elements into another crystal's structure, with its cell estimated from like compounds, by learned potentials and a fit to DFT's volumes"}, "values": {"electron_mass_mₑ": 0.57, "electron_masses_by_direction_mₑ": {"in the ab plane": 0.6, "along c": 0.52}, "electron_density_of_states_mass_mₑ": 0.38, "effective_density_of_conduction_states_at_300_K_per_cm3": 5.9e+18, "conduction_bottom_at": "Γ", "distance_to_the_next_conduction_band_of_its_spin_eV": 0.51, "distance_to_the_conduction_bottom_of_the_other_spin_eV": 0.06, "hole_mass_mₑ": 6.4, "hole_masses_by_direction_mₑ": {"in the ab plane": 7.3, "along c": 5.2}, "hole_density_of_states_mass_mₑ": 7.5, "effective_density_of_valence_states_at_300_K_per_cm3": 5.2e+20, "valence_top_at": "K", "distance_to_the_next_valence_band_of_its_spin_eV": 0.0, "distance_to_the_valence_top_of_the_other_spin_eV": 0.9}, "ground_state": {"method": "r²SCAN", "program": "dft", "energy_above_hull_meV_per_atom": 9, "magnetic_order": "ferromagnetic", "kind_of_order_is_decided_in_this_method": false}, "notes_on_the_results": {"notes": ["The remaining notes are on the crystal's structure and ground state.", "The crystal lies 9 meV per atom above another structure of this formula, one built by analogy with a form of K₃GdSi₂O₇, in space group P6_3/mcm.", "The magnetic order is undecided, since the lowest states are too close to rank with confidence.", "The gap depends on the order: in r²SCAN and on the same k-points, another state, with opposed spins and no net moment, has a gap that is 0.05 eV wider."], "on_the_method": {"known_error": "We have no test on magnets or on bands as narrow as its holes', whose masses depend strongly on the functional, and whose real carriers often hop as small polarons."}}, "run_times": {"this_property": ["r²SCAN single point with band energies, 6 runs (26 atoms, 192 k-points, spin-polarised): from 76 s (bands at 20 k-points) to 5.4 min (bands at 320 k-points) on 16 vCPUs (Intel Xeon), summing to 15 min.", "BoltzTraP2, band interpolation and Boltzmann transport (26 atoms, 14 bands, 231 irreducible k-points): 12 s on 4 vCPUs (Intel Xeon).", "Together these used 4.1 vCPU-hours."]}}